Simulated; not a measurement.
{"property": "local vibrational modes of a defect", "host": "zinc-blende InP", "formula": "InP", "defect": "P on a site of In paired with a vacancy of In", "symbol": "P_In–v_In", "charge": "-1", "space_group_of_the_host": "F-43m", "series": ["Local modes of P on a site of In paired with another defect, in zinc-blende InP", "Local modes of P_In–v_In in zinc-blende InP, by charge", "Local modes of P_In–v_In(-1) across hosts"], "method": "Every value is calculated by DFT, and not measured, in the plane-wave PAW program VASP 6.6.1, and is in the meta-GGA r²SCAN unless it's under another method's name. The cell has 64 sites, on the lattice of r²SCAN in our DFT code, with a shifted 2×2×2 k-mesh, a cutoff of 500 eV and the PAW files In_d and P_GW. Its charge has a uniform background, and its forces no correction for that. Each run began with a rough one in PBEsol, from neutral atoms, whose mismatch in charge can set off a BRMIX warning there. The form and spin that it starts from were the lowest at this charge in HSE06, in a search of many sites, shapes and spins in our DFT code, on an earlier build, in which this charge is stable for some Fermi levels. That leaves out states whose carrier spreads into the host's bands. Such a search misses a lower form in about 4% of cases. r²SCAN relaxed that start, and moved the light atom (P#1) by ±0.02 Å along three axes. The other force constants began as the perfect supercell's in r²SCAN, with guessed springs for new bonds. Those that a local mode needs were then calculated, by further moves along it, until at least 95% of it lay along calculated moves. That analysis is by our own code. To compare methods, r²SCAN, the screened hybrid HSE06 and the GGAs PBEsol and RPBE were each set to relax the defect in a cell of 64 sites with one k-point, and to move it there along the highest of those modes, up to three (only the highest of a degenerate set), allowing for a small change in their shape. All keep that one lattice. Each method's own would change its values. There is no dispersion term, spin–orbit coupling, temperature or zero-point expansion of the lattice.", "lab_check": "For modes of heavier atoms, r²SCAN passed a check against 45 measured lines in semiconductors, with none in an oxide. It found no mode for one. Its harmonic values of the rest were 2.0% off on average and 9% at worst, and its changes between defects in one host were 8% off, with the right sign in 269 of the 270 that were over 3%. HSE06 was about 2% off, and PBEsol and RPBE 3 to 4% too low. Over both H and heavier atoms, 45 isotope shifts were 4.6% off. Most of the measured lines were read in abstracts, reviews and tables, and no mode in a gap of the host's bands was among them.", "known_error": "No larger cell was tried in this host. In silicon, a cell of this size with this k-mesh mostly gave wavenumbers up to 3% lower than one of 216 sites, and another structure for H beside Pt or Ag. Harder PAW files at 950 eV changed 115 defects' modes by 0.5% on average and 7% at most. Moving every atom changed three defects' by at most 0.2%. A mode near a band's edge can count as local in one cell and not in another, and one can be missed if it's weakly localised, above all in a gap, or if it lies mostly on a displaced neighbour. Under 1,000 cm⁻¹ HSE06's values, which come from its forces, are now and then rough. ", "definitions": "A local mode here lies outside the perfect crystal's phonon bands (over 1% above their top, or in a gap and 2.5% clear of them), and has at least 30% of its kinetic energy on the light atoms and their neighbours. The defect's other atoms may have modes of their own, which are given apart, and only where they were calculated and lie over 2% above the bands. The point group is that of the atoms within about 3 Å of the defect, to 0.05 Å. Modes that it makes degenerate are given as one, at their mean, since the cell's shape and its k-points can split them, and can lower the point group too. Wavenumbers are harmonic unless they're called anharmonic, and are for each element's commonest isotope. Whether a mode shows in infrared absorption or Raman scattering isn't calculated. A light atom's force constants and own wavenumbers are with every other atom held, along its three principal axes, and aren't lines of a spectrum. Its quartiles are those of the wavenumbers among which its kinetic energy along that axis is shared once all atoms move. Inside the host's bands these are rough, since they rest mostly on the perfect crystal's force constants, and are no sharp lines. A small v is a vacancy.", "notes": ["It may have further local modes, whose calculation didn't settle."], "structure_in_r²SCAN": {"shape": "One P lies on a 4-fold site of In, with 4 P at 2.19 to 2.28 Å. A 4-fold site of In is empty, 4.20 Å from the P.", "point_group": "Cs", "atoms_Å": {"P#1": "0.000 0.000 0.000", "P#2": "1.358 -1.056 -1.358", "P#3": "-1.347 -1.253 1.347", "P#4": "1.314 1.357 1.285", "P#5": "-1.285 1.357 -1.314", "P#6": "-1.417 4.436 -4.391", "P#7": "1.702 1.330 -4.291", "P#8": "1.494 4.454 -7.420", "P#9": "-4.393 4.454 -1.494", "P#10": "1.496 -1.417 -7.358"}, "largest_force_left_eV/Å": 0.009}, "electrons_in_r²SCAN": {"net_spin_μB": 0, "least_gap_within_one_spin_at_the_k_point_eV": 1.01, "energies_of_other_net_spins_above_it_unrelaxed_with_64_sites_and_one_k_point_eV": {"2 μB": 1.17}}, "top_of_the_host's_phonon_bands_in_r²SCAN": "341 cm⁻¹, from the force constants of a perfect cell of 216 sites. Those lack the long-range field of the longest longitudinal optical waves, which may lie higher, or in a gap. Without that field a gap among the optical bands can also close, and a mode in it then isn't listed.", "local_modes": [{"r²SCAN_wavenumber_cm⁻¹": 409, "degeneracy": 1, "lies": "20% above the host's phonon bands", "motion": "It mainly stretches P#2–P#1.", "shares_of_its_kinetic_energy": {"P#1": 0.6, "P#2": 0.3, "P#3": 0.03}, "moves_for_a_longest_of_1": {"P#1": "-0.64 0.42 0.64", "P#2": "0.42 -0.38 -0.42", "P#3": "0.16 -0.03 -0.15", "P#4": "0.10 -0.09 -0.12", "P#5": "0.12 -0.09 -0.10"}, "changes_of_bonds_with_those_moves": {"P#1–P#2": 1.7, "P#1–P#3": -0.7, "P#1–P#4": -0.3, "P#1–P#5": -0.3}, "direction_of_P#1's_move": "11° from a ⟨111⟩ direction", "by_method_with_64_sites_and_one_k_point_cm⁻¹": {"r²SCAN": 416, "HSE06": 428, "PBEsol": 405, "RPBE": 410}, "methods'_range_as_%_of_their_mean": 5.4}, {"r²SCAN_wavenumber_cm⁻¹": 367, "degeneracy": 1, "lies": "8% above the host's phonon bands", "shares_of_its_kinetic_energy": {"P#1": 0.58, "P#4": 0.13, "P#5": 0.09, "P#2": 0.06, "P#3": 0.05}, "moves_for_a_longest_of_1": {"P#1": "-0.74 -0.15 -0.65", "P#2": "0.24 0.02 0.23", "P#3": "0.23 0.06 0.16", "P#4": "0.32 0.17 0.30", "P#5": "0.28 -0.05 0.27", "P#6": "0.04 0.03 -0.05", "P#7": "0.07 0.01 -0.07", "P#8": "0.04 -0.05 -0.07", "P#9": "-0.06 0.03 0.04", "P#10": "-0.01 0.05 -0.05"}, "changes_of_bonds_with_those_moves": {"P#1–P#3": -0.21, "P#1–P#4": 1.34, "P#1–P#5": -1.05}, "direction_of_P#1's_move": "9° from a ⟨110⟩ direction", "by_method_with_64_sites_and_one_k_point_cm⁻¹": {"r²SCAN": 362, "HSE06": 382, "PBEsol": 361, "RPBE": 365}, "methods'_range_as_%_of_their_mean": 5.7}, {"r²SCAN_wavenumber_cm⁻¹": 366, "degeneracy": 1, "lies": "7% above the host's phonon bands", "shares_of_its_kinetic_energy": {"P#1": 0.59, "P#3": 0.14, "P#5": 0.11, "P#4": 0.07}, "moves_for_a_longest_of_1": {"P#1": "0.18 0.89 -0.41", "P#2": "0.01 -0.14 0.06", "P#3": "-0.20 -0.35 0.26", "P#4": "-0.11 -0.33 0.03", "P#5": "0.07 -0.37 0.20", "P#9": "-0.04 0.05 0.03", "P#10": "-0.04 -0.02 -0.04"}, "changes_of_bonds_with_those_moves": {"P#1–P#2": 0.1, "P#1–P#3": 1.3, "P#1–P#4": -0.65, "P#1–P#5": -1.04}, "direction_of_P#1's_move": "23° from a ⟨110⟩ direction", "by_method_with_64_sites_and_one_k_point_cm⁻¹": {"r²SCAN": 368, "HSE06": 390, "PBEsol": 358, "RPBE": 370}, "methods'_range_as_%_of_their_mean": 8.6}, {"r²SCAN_wavenumber_cm⁻¹": 284, "degeneracy": 1, "lies": "in the gap between the host's phonon bands, from 179 to 295 cm⁻¹", "motion": "It's mostly a motion of other atoms, with under a tenth of its kinetic energy on P#1.", "shares_of_its_kinetic_energy": {"P#3": 0.24, "P#5": 0.2, "P#4": 0.18, "P#6": 0.07}, "moves_for_a_longest_of_1": {"P#2": "-0.15 -0.01 -0.08", "P#3": "-0.11 -0.99 0.07", "P#4": "0.74 0.24 0.41", "P#5": "-0.16 0.09 -0.89", "P#6": "0.08 0.18 -0.51", "P#7": "0.11 0.02 -0.07", "P#8": "-0.15 0.09 -0.01", "P#9": "-0.11 0.10 0.00", "P#10": "0.04 -0.05 -0.08"}, "changes_of_bonds_with_those_moves": {"P#1–P#3": 0.69, "P#1–P#4": 0.8, "P#1–P#5": 0.67}}, {"r²SCAN_wavenumber_cm⁻¹": 275, "degeneracy": 1, "lies": "in the gap between the host's phonon bands, from 179 to 295 cm⁻¹", "motion": "It's mostly a motion of other atoms, with under a tenth of its kinetic energy on P#1.", "shares_of_its_kinetic_energy": {"P#4": 0.25, "P#5": 0.19, "P#3": 0.17, "P#10": 0.06, "P#6": 0.05}, "moves_for_a_longest_of_1": {"P#1": "-0.03 -0.08 0.00", "P#2": "0.00 0.08 -0.15", "P#3": "-0.63 -0.45 0.26", "P#4": "0.16 0.58 -0.80", "P#5": "0.76 0.45 0.09", "P#6": "-0.03 -0.29 0.34", "P#7": "0.05 -0.05 0.09", "P#8": "0.05 -0.05 -0.02", "P#9": "-0.01 0.07 0.06", "P#10": "-0.31 0.32 -0.17"}, "changes_of_bonds_with_those_moves": {"P#1–P#3": 0.72, "P#1–P#5": -0.19}}, {"r²SCAN_wavenumber_cm⁻¹": 274, "degeneracy": 1, "lies": "in the gap between the host's phonon bands, from 179 to 295 cm⁻¹", "motion": "It's mostly a motion of other atoms, with under a tenth of its kinetic energy on P#1.", "shares_of_its_kinetic_energy": {"P#3": 0.19, "P#6": 0.08, "P#10": 0.08, "P#8": 0.07, "P#5": 0.07, "P#9": 0.07, "P#4": 0.05}, "moves_for_a_longest_of_1": {"P#2": "0.10 -0.02 0.10", "P#3": "-0.66 -0.04 -0.75", "P#4": "0.42 0.20 -0.20", "P#5": "-0.28 -0.19 0.51", "P#6": "0.04 0.43 -0.49", "P#7": "-0.16 -0.13 -0.08", "P#8": "-0.37 0.48 0.10", "P#9": "0.17 -0.46 -0.36", "P#10": "-0.35 0.52 -0.14"}, "changes_of_bonds_with_those_moves": {"P#1–P#4": 0.23, "P#1–P#5": -0.21}}, {"r²SCAN_wavenumber_cm⁻¹": 259, "degeneracy": 1, "lies": "in the gap between the host's phonon bands, from 179 to 295 cm⁻¹", "motion": "It's mostly a motion of other atoms, with under a tenth of its kinetic energy on P#1.", "shares_of_its_kinetic_energy": {"P#2": 0.33, "P#4": 0.16, "P#5": 0.14, "P#3": 0.09, "P#7": 0.04}, "moves_for_a_longest_of_1": {"P#1": "-0.03 0.01 -0.04", "P#2": "-0.73 -0.04 -0.68", "P#3": "0.39 0.00 0.33", "P#4": "0.60 -0.28 -0.20", "P#5": "-0.22 0.27 0.56", "P#6": "-0.02 -0.06 0.06", "P#7": "-0.23 0.22 -0.18", "P#8": "0.01 0.09 0.05", "P#9": "0.06 -0.09 0.04", "P#10": "0.04 -0.04 0.02"}}, {"r²SCAN_wavenumber_cm⁻¹": 253, "degeneracy": 1, "lies": "in the gap between the host's phonon bands, from 179 to 295 cm⁻¹", "motion": "It's mostly a motion of other atoms, with under a tenth of its kinetic energy on P#1.", "shares_of_its_kinetic_energy": {"P#4": 0.31, "P#5": 0.3, "P#3": 0.08, "P#7": 0.07}, "moves_for_a_longest_of_1": {"P#2": "0.16 -0.03 0.18", "P#3": "0.37 -0.01 0.36", "P#4": "-0.15 0.80 -0.58", "P#5": "-0.55 -0.78 -0.17", "P#6": "-0.01 0.07 -0.04", "P#7": "-0.23 0.27 -0.29", "P#8": "0.06 -0.03 0.00", "P#9": "-0.02 0.04 0.05", "P#10": "-0.07 0.06 0.00"}}, {"r²SCAN_wavenumber_cm⁻¹": 220, "degeneracy": 1, "lies": "in the gap between the host's phonon bands, from 179 to 295 cm⁻¹", "motion": "It's mostly a motion of other atoms, with under a tenth of its kinetic energy on P#1.", "shares_of_its_kinetic_energy": {"P#2": 0.57, "P#3": 0.1, "P#5": 0.07, "P#4": 0.05, "P#1": 0.05}, "moves_for_a_longest_of_1": {"P#1": "-0.21 -0.01 0.20", "P#2": "0.26 0.92 -0.29", "P#3": "-0.13 -0.34 0.19", "P#4": "-0.23 -0.02 0.20", "P#5": "-0.26 -0.04 0.25", "P#7": "0.00 -0.05 0.05"}, "changes_of_bonds_with_those_moves": {"P#1–P#2": 0.14, "P#1–P#3": 0.13}}, {"r²SCAN_wavenumber_cm⁻¹": 187, "degeneracy": 1, "lies": "in the gap between the host's phonon bands, from 179 to 295 cm⁻¹", "shares_of_its_kinetic_energy": {"P#1": 0.24, "P#4": 0.15, "P#5": 0.11, "P#3": 0.11, "P#2": 0.1}, "moves_for_a_longest_of_1": {"P#1": "-0.02 0.99 0.15", "P#2": "-0.32 0.40 0.38", "P#3": "0.15 0.65 -0.11", "P#4": "0.32 0.71 0.21", "P#5": "-0.11 0.63 -0.21", "P#7": "0.03 -0.06 0.03"}, "direction_of_P#1's_move": "9° from a ⟨100⟩ direction"}], "light_atoms_in_r²SCAN": [{"atom": "P#1", "neighbours_Å": {"P#2": 2.192, "P#3": 2.28, "P#4": 2.285, "P#5": 2.285}, "principal_axes": [{"axis": "-0.63 0.44 0.63", "force_constant_eV/Å²": 12.9, "own_wavenumber_cm⁻¹": 337, "quartiles_cm⁻¹": [170, 410, 410]}, {"axis": "-0.26 -0.89 0.36", "force_constant_eV/Å²": 10.8, "own_wavenumber_cm⁻¹": 308, "quartiles_cm⁻¹": [190, 370, 370]}, {"axis": "0.73 0.07 0.68", "force_constant_eV/Å²": 10.8, "own_wavenumber_cm⁻¹": 308, "quartiles_cm⁻¹": [180, 370, 370]}]}], "bonds_by_method_with_64_sites_and_one_k_point_Å": {"P#1–P#2": {"r²SCAN": 2.189, "HSE06": 2.195, "PBEsol": 2.202, "RPBE": 2.204}}, "host_crystal": {"primitive_cell_Å": ["2.9534 -2.9534 0.0000", "-2.9534 0.0000 -2.9533", "2.9534 2.9534 0.0000"], "supercell_matrices": {"64 sites": [[-2, -4, -2], [-2, 0, 2], [-2, 0, -2]]}}, "run_times": ["r²SCAN relaxation, force constants and local modes, in VASP, in the small cell, on a 2×2×2 k-mesh (63 atoms): 11,640 s on 32 vCPUs (Intel Xeon).", "r²SCAN relaxation and displacements, in VASP, in the small cell (63 atoms): 1,151 s on 16 vCPUs (AMD EPYC).", "HSE06 relaxation and displacements, in VASP, in the small cell (63 atoms): 2,969 s on 32 vCPUs (AMD EPYC).", "PBEsol relaxation and displacements, in VASP, in the small cell (63 atoms): 470 s on 16 vCPUs (Intel Xeon).", "RPBE relaxation and displacements, in VASP, in the small cell (63 atoms): 920 s on 16 vCPUs (AMD EPYC).", "r²SCAN single point at another spin, in VASP, in the small cell (63 atoms): 277 s on 16 vCPUs (Intel Xeon)."]}